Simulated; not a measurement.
{"formula": "La6Sb4O12Te3", "space_group": "Fd-3m", "property": "lattice thermal conductivity", "of": {"temperature_K": 300}, "method": {"name": "the phonons' Boltzmann equation with three-phonon, four-phonon and isotope scattering, and wave-like tunnelling between branches, on forces from r²SCAN", "program": "The DFT code, phono3py 4.13 and FourPhonon 1.3, with our own scripts for the force constants", "known_error": "In our test of r²SCAN near 300 K on 44 crystals that are bonded in three dimensions, it lay typically 13% above single crystals' measured values and 50% above polycrystals', and one in ten was off by a factor of 2."}, "notes": ["The crystal is taken as perfectly ordered, and any mixing of its elements on one kind of site, as in a solid solution, would usually lower the conductivity, and greatly if their masses differ widely.", "The conductivity is a mean over directions, for the perfect lattice as it is at 0 K, whether or not that survives to this temperature.", "The force constants were fitted to the forces in 24 randomly displaced supercells, with Born charges found by perturbation theory with r²SCAN.", "The strongest bonds set the cubic forces' share, which says little of a loosely held atom.", "The carriers' medians are weighted by the heat that each mode carries, and that of the free path needn't be the product of the other two. These medians follow whichever modes still carry the heat, so more scattering can raise them.", "Branches are counted from the lowest at each wavevector.", "The phonons' mesh has 125 wavevectors, and a listed mode's share of the heat is that of all its equivalent wavevectors together. The modes nearest Γ also stand for the longer waves that the mesh misses, so their shares, and those of the lowest frequencies, depend on the mesh.", "Tunnelling between branches is in the conductivity, and is left out of the shares of the heat and of the medians.", "An element's sites are numbered in the order in which the structure lists them.", "Wavevectors q are in the reciprocal axes of the conventional cell.", "The values leave out spin–orbit coupling."], "structure": {"origin_choice": 2, "cell": {"a": 15.726}, "sites": [["La", "48f", 0.3281, 0.125, 0.125], ["Sb", "32e", 0.2834, 0.2834, 0.2834], ["O", "96g", 0.0311, 0.0311, 0.8449], ["Te", "8a", 0.125, 0.125, 0.125], ["Te", "16d", 0.5, 0.5, 0.5]], "relaxed_in": "r²SCAN", "starting_structure": "a guess, made by putting other elements into another crystal's structure, and relaxing or resizing it with learned potentials"}, "values": {"conductivity_W_per_m_K": 2.5, "isotopically_pure_conductivity_W_per_m_K": 2.6, "conductivity_in_100_nm_grains_W_per_m_K": 1.5, "frequency_below_which_heat_is_carried_in_100_nm_grains_cm-1": {"50%": 36, "90%": 126}, "percent_of_heat_by_the_lowest_three_branches_in_100_nm_grains": 69, "lattice_thermal_diffusivity_mm2_per_s": 1.4, "isochoric_heat_capacity_MJ_per_m3_K": 1.84, "heat_carriers": {"median_free_path_nm": 100, "median_speed_km_per_s": 2.2, "median_lifetime_ps": 29, "percent_of_heat_capacity_that_carries_half_the_heat": 0.3}, "frequency_below_which_heat_is_carried_cm-1": {"50%": 32, "90%": 76}, "percent_of_heat_by_frequency_cm-1": {"0 to 20": 25, "20 to 40": 46, "40 to 60": 17, "60 to 80": 2, "80 to 100": 3, "100 to 120": 1, "120 to 140": 2, "over 140": 4}, "percent_of_heat_by_branch": {"1": 28, "2": 25, "3": 30, "4": 0, "5": 1, "6": 1, "7 to 150": 16}, "modes_that_carry_the_most_heat": [{"branch": 3, "at": "q = (1/5, 1/5, 1/5)", "equivalent_wavevectors": 8, "frequency_cm-1": 32, "speed_km_per_s": 4.1, "lifetime_ps": 50, "percent_of_heat": 19.1}, {"branch": 1, "at": "q = (2/5, 0, 0)", "equivalent_wavevectors": 6, "frequency_cm-1": 19, "speed_km_per_s": 2.1, "lifetime_ps": 92, "percent_of_heat": 6.8}, {"branch": 2, "at": "q = (2/5, 0, 0)", "equivalent_wavevectors": 6, "frequency_cm-1": 19, "speed_km_per_s": 2.1, "lifetime_ps": 92, "percent_of_heat": 6.8}, {"branch": 1, "at": "q = (2/5, 2/5, 0)", "equivalent_wavevectors": 12, "frequency_cm-1": 28, "speed_km_per_s": 2.3, "lifetime_ps": 48, "percent_of_heat": 6.6}, {"branch": 3, "at": "q = (2/5, 0, 0)", "equivalent_wavevectors": 6, "frequency_cm-1": 38, "speed_km_per_s": 4.1, "lifetime_ps": 25, "percent_of_heat": 6.5}, {"branch": 1, "at": "q = (1/5, 1/5, 1/5)", "equivalent_wavevectors": 8, "frequency_cm-1": 17, "speed_km_per_s": 2.3, "lifetime_ps": 47, "percent_of_heat": 5.7}, {"branch": 2, "at": "q = (1/5, 1/5, 1/5)", "equivalent_wavevectors": 8, "frequency_cm-1": 17, "speed_km_per_s": 2.3, "lifetime_ps": 47, "percent_of_heat": 5.7}, {"branch": 2, "at": "q = (3/5, 1/5, 1/5)", "equivalent_wavevectors": 24, "frequency_cm-1": 33, "speed_km_per_s": 2.2, "lifetime_ps": 21, "percent_of_heat": 5.0}], "heat_capacity_weighted_anharmonic_linewidth_percent_of_frequency": 2.4, "cubic_forces_at_classical_thermal_displacements_percent_of_harmonic": 16, "four_phonon_percent_of_heat_carrying_phonons_scattering": 6, "tunnelling_percent_of_conductivity": 13}, "ground_state": {"method": "r²SCAN", "program": "dft", "energy_above_hull_meV_per_atom": 0, "magnetic_order": "none"}, "notes_on_the_results": {"notes": ["The conductivity would be 5% higher without four-phonon scattering, and unchanged in the relaxation-time approximation.", "Our own correction for the longest sound waves, which phono3py's mesh samples poorly, gives 20% of the conductivity.", "The grains' walls are taken to scatter every phonon. The conductivity in grains includes 0.33 W/(m K) of tunnelling, which was calculated again with the walls' scattering added to the modes' widths.", "Tunnelling isn't calculated again for the mean values without four-phonon scattering and with one isotope of each element, but is held at 0.33 W/(m K).", "By the fitted force constants, the lowest optical mode at Γ is 50 cm⁻¹, with 98% of its kinetic energy on Te (98% on Te2); and the lowest mode of the waves that double the cell, at L, is 37 cm⁻¹, moving the atoms mostly across the wavevector, with 48% of its kinetic energy on La, 23% on Sb and 20% on Te (11% on Te1). Under 40 cm⁻¹ the fit can be off by tens of cm⁻¹, and can hide a weak instability. A mode can be low because its atoms are heavy, so these shares needn't show which atom is held most loosely.", "A separate calculation of its harmonic spectrum, by frozen waves, found no imaginary mode at its own wavevectors.", "The remaining notes are on the crystal's structure and ground state.", "At its size, the gap in r²SCAN is typically 20 to 40% too narrow, by our tests, and can be under half the real one."]}, "run_times": {"this_property": ["Drawing of randomly displaced supercells: 2 s on 4 vCPUs (AMD EPYC).", "r²SCAN single point, 28 runs: from 30 s (150 atoms, 2 k-points) to 7.2 min (250 atoms, 2×2×2 k-mesh) on 16 vCPUs (AMD EPYC), summing to 45 min.", "r²SCAN DFPT permittivity and Born charges with their ground state (50 atoms, 3×3×3 k-mesh, further k-points of its own for the field's response): 2.7 min on 16 vCPUs (AMD EPYC).", "phono3py and FourPhonon, phonon Boltzmann transport with three-phonon scattering and randomly sampled four-phonon processes, after a fit of force constants to given forces (50 atoms, 125 three-phonon q-points): 3.5 min on 16 vCPUs (AMD EPYC).", "Together these used 14 vCPU-hours."]}}